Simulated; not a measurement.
{"reaction": "RhCl(CO)2 + HI → RhI(CO)2 + HCl", "what": "Protolysis in the gas: the I of HI takes the place of Cl on Rh, and that leaves with its H.", "about": "One reaction of two uncharged molecules in the gas. The first is a precursor for atomic layer or chemical vapour deposition, a fragment of one or the product of its earlier exchanges, and the other a co-reactant, etchant, by-product or radical that it may meet. Such reactions run where doses overlap, and are only analogues of those on a surface. The reaction was listed by rule, so the same pair may react faster in another way, and its molecules may never have been made. Each is taken as a monomer, though some, such as BH3 and many of Al's, dimerise. Formulas show which atoms are joined, and no multiple bonds.", "method": {"program": "PySCF 2.15.1, in Gaussian basis sets with density fitting. Elements beyond Kr have scalar-relativistic core potentials, and lighter ones no relativity.", "search": "The learned potential OrbMol-v2 searched each molecule's shapes, conformers and spins. It sought the path from random guesses with the bonds half made, and by drawing the free molecules together, and followed each saddle down on both sides. Isomers of one complex are taken to interconvert freely.", "structures": "The lowest few forms of each molecule and the lowest path's saddles were relaxed in ωB97X-D3(BJ), in def2-TZVP with def2-SVP on C and H. So were that path's intermediates, and the reactants' complex and the deepest one where the potential binds them by over 34 kJ/mol, in one whole spin. That functional also gave the harmonic vibrations (by finite differences), the dipoles, the Mayer bond orders and the Hirshfeld charges, whose free atoms are spherical, spin-restricted Hartree–Fock ones.", "energies": "Single points on those structures in def2-TZVPD, with no counterpoise correction. ωB97M-V is the main method, and each molecule has the spin that is lowest in it. Open shells are unrestricted, and so is a singlet saddle, pair's complex or molecule with a partly filled d shell, where ωB97X-D3(BJ) finds that lower. Those states were tested for stability only in that functional, from which the others start. The d⁰ molecules of Cr, Ru and Os were tested too, unless a doubt says otherwise, but are taken as open shells only where all four functionals prefer that by 8 kJ/mol or more, since exact exchange favours it. Other singlet molecules are restricted and untested. r²SCAN has no exact exchange, and usually puts barriers too low. Spin–orbit coupling is left out, but for the levels of free O, OH and halogen atoms, which are from separate first-order PBE0 runs in our DFT code.", "CCSD(T)": "On restricted Hartree–Fock orbitals with a frozen core, in def2-TZVPP, plus MP2's change on going to def2-QZVPP. It isn't extrapolated to a complete basis. Transition metals' outer s and p shells, and the d shells of Ga to Br and In to I, are correlated in these valence bases with no counterpoise correction, which overbinds their saddles and complexes (by up to 26 kJ/mol, or 39%, in a few tests in MP2).", "thermal_terms": "Ideal gases at 1 bar, of rigid rotors with unscaled harmonic vibrations, each in one conformer. The entropy of modes under about 100 cm⁻¹ is damped by Grimme's formula. All the methods share these terms.", "rates": "Transition-state theory from the free reactants over each saddle, with Eckart's tunnelling. That is in series with their meeting, as hard spheres 5 Å across, and with the products' parting, by detailed balance with such a meeting (or for a single product, with its falling apart at kT/h). They're forward rates, in the limit of high pressure, with any complex in a steady state. An error of 10 kJ/mol changes one eightfold at 300 °C. The shared entropies' error can be tenfold too, and isn't in the spread."}, "known_errors": ["Against measurements on small molecules, ωB97M-V missed three of our five marks. Its reaction enthalpies are off by 7 kJ/mol on average (8%) in 27 cases with no transition metal, which passed, and by 20 (24%) in 14 with one, which missed. Its 16 rates of abstraction are off threefold on average, which passed. Its 12 other rates are off twentyfold, and their changes between like cases by 106%, which missed. The worst are its only two of transition metals: Ti(NMe2)4 with NH3 is ten million times too slow, for no known reason, and Fe(CO)4 with H2, which changes spin, 20,000 times too fast. Its 20 activation energies are off by 7 kJ/mol (42%), which missed. In that order CCSD(T), which lacks that Ti case, is off by 6%, 16%, elevenfold, eightfold and 21%. Four more cases have no calculated rate. Nearly all the rates are of silanes and germanes, and none is of Mo, W, Ru, Rh or Ir, nor of an exchange between centres, a silylation, an addition to an oxo or a transfer of O.", "In 47 random cases with a rate, most of them small, a separate search from other random starts gave one over ten times higher in 1 (2%), by 300,000 times, and over ten times lower in 2.", "DFT refines only the potential's lowest saddle for a stage, unless that fails. "], "molecules": {"RhCl(CO)2": {"spin": "singlet", "reacting_bonds": ["Rh–Cl 2.24 Å, order 0.84"], "charges_e": ["Rh +0.27"], "dipole_D": 3.4, "symmetry_number": 1}, "HI": {"spin": "singlet", "reacting_bonds": ["H–I 1.61 Å, order 0.99"], "dipole_D": 0.51, "symmetry_number": 1}, "RhI(CO)2": {"spin": "singlet", "reacting_bonds": ["Rh–I 2.53 Å, order 0.92"], "charges_e": ["Rh +0.21"], "dipole_D": 3.03, "symmetry_number": 1}, "HCl": {"spin": "singlet", "reacting_bonds": ["H–Cl 1.28 Å, order 0.99"], "dipole_D": 1.26, "symmetry_number": 1}}, "reaction_enthalpy_at_298_K_kJ_mol": {"ωB97M-V": -28.0, "PW6B95-D3(BJ)": -31.6, "PBE0-D3(BJ)": -32.5, "r²SCAN-D4": -27.6, "CCSD(T)": -35.4, "range": "7.8 kJ/mol, 25% of their mean size", "signs": "agree"}, "of_which_zero_point_kJ_mol": 2.0, "reaction_entropy_at_298_K_J_mol_K": -3.3, "ωB97M-V_reaction_free_energy_at_1_bar_kJ_mol": {"100 °C": -26.6, "200 °C": -26.1, "300 °C": -25.6, "400 °C": -25.0}, "paths": [{"whole_spin": "singlet", "tries": 64, "path": "The lowest found. A lower one may exist.", "stages": [{"no_barrier": "On the potential the free reactants can fall together into the products' complex with no barrier. ωB97X-D3(BJ) single points at 23 places on that approach, from +1 to -134 kJ/mol over those molecules in their lowest spins, show none over 4 kJ/mol, though one between two of them wouldn't show, and that functional and basis tend to bind more than ωB97M-V does."}], "lowest_complexes_found": [{"what": "the products' complex", "enthalpy_over_the_free_reactants_at_298_K_kJ_mol": {"ωB97M-V": -102.3, "PW6B95-D3(BJ)": -101.9, "PBE0-D3(BJ)": -106.9, "r²SCAN-D4": -101.5, "range": "5.4 kJ/mol, 5% of their mean size", "signs": "agree"}, "entropy_at_298_K_J_mol_K": -143.8, "parting": ["Rh–Cl 2.45 Å, order 0.40", "H–I 2.52 Å, order 0.12"], "forming": ["Rh–I 2.61 Å, order 0.72", "H–Cl 1.31 Å, order 0.86"], "charge_on_the_first_reactants_atoms_e": 0.14}, {"what": "the reactants' complex", "enthalpy_over_the_free_reactants_at_298_K_kJ_mol": {"ωB97M-V": -76.0, "PW6B95-D3(BJ)": -74.6, "PBE0-D3(BJ)": -77.3, "r²SCAN-D4": -73.6, "range": "3.7 kJ/mol, 5% of their mean size", "signs": "agree"}, "entropy_at_298_K_J_mol_K": -140.4, "parting": ["Rh–Cl 2.32 Å, order 0.69", "H–I 1.62 Å, order 0.93"], "forming": ["Rh–I 2.65 Å, order 0.50", "H–Cl 2.58 Å, order 0.04"], "charge_on_the_first_reactants_atoms_e": -0.23}]}], "rates": {"no_saddle": "The methods enter only by the reaction's free energy, so their agreement says nothing of the rate's error.", "°C": [100, 200, 300, 400], "log10_rate_constant_cm3_per_molecule_and_s": {"hard spheres": [-9.6, -9.5, -9.5, -9.5]}, "ωB97M-V_log10_chance_per_collision": [0.0, 0.0, 0.0, 0.0], "ωB97M-V_limited_at_300_°C_by": "the reactants' meeting, so this is only a ceiling, and the need to line up can make the real rate far lower"}, "run_times": ["search over shapes, conformers and spins, with the learned potential OrbMol-v2, 4 runs (2 to 6 atoms): 7 to 26 s each on 4 vCPUs (AMD EPYC, Intel Xeon).", "ωB97X-D3(BJ) relaxations and vibrations, and single points in four functionals, in PySCF, 2 runs (6 atoms): 1,873 to 2,351 s each on 16 vCPUs (AMD EPYC).", "ωB97X-D3(BJ) relaxations and vibrations, and single points in four functionals, in PySCF, 2 runs (2 atoms): 8 to 11 s each on 4 vCPUs (AMD EPYC).", "search for a reaction's path, with the learned potential OrbMol-v2 (8 atoms): 159 s on 16 vCPUs (AMD EPYC).", "ωB97X-D3(BJ) single points along a path, in PySCF (8 atoms): 543 s on 8 vCPUs (AMD EPYC).", "ωB97X-D3(BJ) relaxation of a complex, its vibrations, and single points in four functionals, in PySCF, 2 runs (8 atoms): 479 to 513 s each on 8 vCPUs (AMD EPYC, Intel Xeon).", "CCSD(T) in a triple-zeta basis, and MP2 in that and a quadruple-zeta one, in PySCF (6 atoms): 564 s on 8 vCPUs (AMD EPYC).", "CCSD(T) in a triple-zeta basis, and MP2 in that and a quadruple-zeta one, in PySCF, 2 runs (2 atoms): 4 to 5 s each on 4 vCPUs (AMD EPYC).", "CCSD(T) in a triple-zeta basis, and MP2 in that and a quadruple-zeta one, in PySCF (6 atoms): 530 s on 16 vCPUs (AMD EPYC)."]}